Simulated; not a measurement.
{"material": "amorphous Si₄₈Ta₃₁Al₁₂Ti₉ oxide", "family": "silicate, aluminate and oxynitride glasses", "design": {"Al": 12, "Mg": 0, "Sr": 0, "La": 0, "Y": 0, "Sc": 0, "Ta": 31, "Ti": 9, "nitrogen": 0}, "nominal_atomic_percent": {"Si": 15.51, "Ta": 10.02, "Al": 3.88, "Ti": 2.91, "O": 67.69}, "method": "One small cell of this glass, which a learned potential quenched from the melt. r²SCAN in the DFT code relaxed the atoms without spin, in a cell whose volume the potential had set, and HSE06 was run on the result. A gap lies between a cell's highest filled and lowest empty levels at Γ, so tail and defect states count. The formation energy is from the elements' crystals and O₂ and N₂ molecules, with no correction. The quench is many orders of magnitude faster than any real melt's, and the glass has no hydrogen or pores, so a deposited film may be denser or lighter. This composition may crystallise or unmix when it is really melted.", "check_against_measurements": "None of these values has been checked against measurements.", "atoms_in_the_cell": {"Al": 3, "O": 57, "Si": 13, "Ta": 9, "Ti": 2}, "shows_crystalline_order": false, "formation_energy_ev_per_atom": -2.927, "r2scan_gap_ev": 3.4, "hse06_gap_ev": 4.672, "relaxation": {"converged": true, "steps": 16, "energy_change_ev": -0.33, "largest_force_left_ev_per_angstrom": 0.055}, "structure_from_the_learned_potential": {"cubic_cell_side_angstrom": 10.957, "positions_angstrom": {"Al": [[2.294, 2.7, 2.213], [6.911, 6.417, 4.587], [5.693, 4.481, 6.932]], "O": [[8.315, 8.668, 7.522], [8.179, 6.472, 5.984], [3.761, 7.976, 5.968], [6.577, 0.23, 5.905], [6.546, 5.019, 9.939], [2.82, 1.101, 1.739], [10.071, 4.888, 6.818], [5.255, 2.879, 6.355], [4.846, 0.446, 10.833], [4.644, 4.793, 8.267], [0.739, 0.188, 4.699], [2.104, 6.189, 4.995], [0.822, 5.183, 10.232], [6.271, 8.148, 5.073], [1.713, 8.812, 4.701], [9.4, 0.588, 1.257], [9.949, 9.688, 10.235], [1.298, 2.788, 3.686], [5.716, 8.574, 7.617], [7.274, 1.137, 0.322], [6.216, 1.797, 8.918], [6.897, 7.618, 9.616], [3.642, 7.599, 3.301], [8.481, 9.391, 4.595], [10.62, 7.072, 5.503], [6.026, 5.149, 3.727], [5.35, 3.043, 0.146], [3.843, 3.393, 2.708], [4.927, 5.407, 1.027], [1.337, 6.587, 7.913], [7.892, 7.019, 3.224], [2.618, 0.113, 9.482], [5.106, 9.77, 3.389], [10.865, 2.197, 6.515], [10.635, 9.511, 6.37], [8.047, 8.995, 1.302], [0.527, 7.629, 0.326], [1.356, 8.738, 9.322], [7.145, 3.143, 2.197], [1.22, 3.138, 0.902], [3.413, 6.409, 10.095], [7.423, 4.275, 7.097], [8.675, 5.969, 8.748], [3.005, 3.644, 10.075], [7.224, 0.393, 3.104], [9.411, 2.002, 3.673], [8.024, 6.474, 0.591], [2.077, 10.213, 6.921], [4.385, 0.241, 7.508], [1.207, 10.221, 0.61], [0.655, 2.913, 9.083], [2.316, 1.735, 7.449], [5.863, 7.798, 1.781], [7.297, 10.112, 9.464], [1.624, 4.077, 6.755], [5.628, 6.107, 6.156], [3.739, 9.235, 1.179]], "Si": [[5.285, 7.698, 6.334], [8.576, 5.356, 7.208], [4.587, 8.575, 2.39], [1.402, 3.662, 10.363], [2.829, 0.287, 7.9], [7.055, 8.793, 8.547], [7.475, 7.499, 1.757], [0.476, 9.144, 10.644], [1.1, 9.902, 5.704], [1.096, 2.755, 7.526], [2.806, 7.624, 4.688], [7.595, 6.213, 9.982], [5.897, 1.629, 10.512]], "Ta": [[8.407, 10.382, 0.126], [0.027, 1.894, 4.634], [9.252, 8.316, 5.915], [6.697, 10.125, 4.414], [0.81, 5.762, 6.371], [3.061, 10.841, 0.403], [1.635, 6.855, 9.826], [5.48, 4.125, 2.259], [4.597, 4.756, 10.122]], "Ti": [[8.192, 1.635, 2.225], [5.713, 1.396, 7.193]]}}, "structure_relaxed_by_dft": {"cubic_cell_side_angstrom": 10.957, "positions_angstrom": {"Al": [[2.212, 2.75, 2.153], [6.929, 6.354, 4.609], [5.732, 4.353, 7.004]], "O": [[8.404, 8.702, 7.402], [8.204, 6.436, 6.01], [3.865, 7.956, 6.003], [6.564, 0.032, 5.963], [6.239, 5.646, 9.711], [2.716, 1.133, 1.697], [10.1, 4.963, 6.935], [5.405, 2.734, 6.334], [4.699, 0.603, 10.755], [4.582, 4.401, 8.3], [0.825, 0.175, 4.738], [2.193, 6.179, 5.043], [0.722, 5.174, 10.099], [6.342, 8.078, 5.131], [1.804, 8.784, 4.722], [9.319, 0.505, 1.149], [9.917, 9.583, 10.271], [1.276, 2.813, 3.681], [5.839, 8.444, 7.717], [7.152, 1.044, 0.368], [6.256, 1.877, 8.917], [7.366, 8.034, 9.792], [3.678, 7.579, 3.317], [8.558, 9.359, 4.485], [10.616, 6.997, 5.329], [6.015, 5.105, 3.747], [5.448, 3.151, 0.09], [3.8, 3.401, 2.594], [4.976, 5.404, 1.057], [1.268, 6.758, 7.81], [7.897, 6.981, 3.241], [2.457, 0.206, 9.504], [5.139, 9.733, 3.452], [10.828, 2.315, 6.432], [10.68, 9.428, 6.3], [7.997, 9.002, 1.367], [0.523, 7.559, 0.306], [1.361, 8.743, 9.357], [7.133, 3.074, 2.185], [1.035, 3.176, 0.911], [3.327, 6.391, 10.056], [7.466, 4.229, 7.19], [8.633, 6.024, 8.791], [2.914, 3.706, 10.259], [7.213, 0.436, 3.193], [9.456, 1.912, 3.606], [7.95, 6.418, 0.627], [2.12, 10.161, 6.962], [4.366, 0.291, 7.645], [1.19, 10.157, 0.661], [0.643, 2.848, 9.079], [2.234, 1.712, 7.341], [5.851, 7.775, 1.815], [7.397, 10.38, 9.202], [1.629, 4.137, 6.856], [5.645, 6.013, 6.254], [3.775, 9.293, 1.219]], "Si": [[5.375, 7.618, 6.399], [8.573, 5.358, 7.276], [4.593, 8.581, 2.415], [1.295, 3.666, 10.364], [2.779, 0.318, 7.938], [7.214, 8.944, 8.47], [7.457, 7.478, 1.782], [0.468, 9.096, 10.677], [1.167, 9.865, 5.72], [1.057, 2.775, 7.511], [2.897, 7.598, 4.733], [7.58, 6.434, 9.985], [5.874, 1.665, 10.486]], "Ta": [[8.345, 10.301, 0.054], [0.047, 1.85, 4.601], [9.298, 8.252, 5.798], [6.751, 10.06, 4.412], [0.822, 5.783, 6.351], [2.999, 10.853, 0.409], [1.559, 6.832, 9.76], [5.466, 4.116, 2.249], [4.525, 4.77, 10.112]], "Ti": [[8.157, 1.595, 2.2], [5.786, 1.298, 7.249]]}}, "run_times": ["a learned potential's quench at 7 K/ps in LAMMPS, 4 melts to a run, 4 runs (399 to 403 atoms): 2,616 to 2,755 s each on 4 vCPUs (Intel Xeon).", "a learned potential's quench of 6 small cells in LAMMPS (80 atoms): 174 s on 4 vCPUs (AMD EPYC).", "r²SCAN relaxation, 6 runs (80 to 84 atoms): 32 to 125 s each on 16 vCPUs (AMD EPYC, Intel Xeon).", "r²SCAN single point, 6 runs (80 to 84 atoms): 7 to 18 s each on 16 vCPUs (AMD EPYC, Intel Xeon).", "HSE06 single point, 6 runs (80 to 84 atoms): 19 to 54 s each on 16 vCPUs (AMD EPYC, Intel Xeon)."]}